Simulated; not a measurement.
{"subject": "Segregation of Ta to the Σ17 (410)[001] symmetric tilt boundary of Cu (fcc)", "series": ["Guests at the Σ17 (410)[001] symmetric tilt boundary of Cu (fcc), in which the guest changes", "Ta at the grain boundaries of Cu (fcc), in which the boundary changes", "Ta at the Σ17 (410)[001] symmetric tilt boundary of fcc metals, in which the host changes"], "method": "Plane-wave PAW r²SCAN, at a cutoff of 450 eV, with no spin–orbit coupling, zero-point energy or entropy. The periodic cell has 162 sites and one guest for every 0.79 nm² of the boundary, 9.1 Å from its images. Its size is fixed, and its second boundary, whose atoms are held, is 12.0 Å away. The learned potential PET-MAD proposed forms at the boundary from 24 starts. r²SCAN relaxed 7 of those forms, mostly the likeliest to be lowest. The perfect crystal, in a cell of 108 sites, was searched likewise. The starts had the guest both on sites and in holes, and an atom that it replaces goes to the perfect crystal. A guest beside a vacancy wasn't tried, and a large one may lie lower there. Relaxations ran to 0.015 eV/Å, looser than the program's default, on 4 k-points with a Gaussian smearing of 0.25 eV. Each energy is a single point on 32 k-points, at a smearing of 0.15 eV, with a search for lower electronic states, extrapolated to no smearing. In those the program solves a few k-points and interpolates to the rest, which isn't its default, and the search's trials take a coarser mesh. The other cells' meshes are about as dense. The other methods are such single points on r²SCAN's lowest structures, scaled to their own volume of Cu: PBEsol (360 eV, lengths × 0.9964) and RPBE (360 eV, lengths × 1.0269). Neighbours are an element's atoms up to 1.25 times as far as its nearest. A segregation energy is a form's energy less that of the guest's lowest form in the perfect crystal, so a negative one means that the boundary binds it. Whether the guest would dissolve or precipitate isn't tested.", "known_errors": "In our tests on 14 cases in metals, twice the area moved the lowest segregation energy by 0.04 eV on average (6% of the mean size, and at most 0.20 eV), and the change in the work of separation by 0.05 eV on average (5% of the mean size, and at most 0.39 eV). Harder searches on other potentials found a form over 0.05 eV lower, in the bulk or at the boundary, in none of 40 random cases, and on the faces in 1 of 40.", "lab_check": "This sort missed its lab check, of segregation energies in metals. Differences between guests' enthalpies in one metal were off by 0.43 eV, or 139% of their measured size. The median of three of our higher-energy boundaries stood for a polycrystal. Ours is the lowest site's energy at 0 K, while a measurement is made hot, and averages over many sites.", "clean_boundary": {"method": "r²SCAN", "crystal": "fcc", "sigma": 17, "disorientation_deg": 28.07, "energy_J_m2": 0.984, "excess_volume_A": 0.25, "work_of_separation_J_m2": 2.79, "roomiest_hole_radius_A": 2.03, "roomiest_hole_radius_in_the_bulk_A": 1.79, "repeat_in_coincidence_cells": 1, "found_by": "A search of 1,750 trials on interatomic potentials, ranked by the learned PET-MAD, varied the grains' slide, the boundary's number of atoms and its repeat, at the crystal's composition. r²SCAN relaxed the lowest candidates, and this is the lowest of those that ended soundly, or the simplest that ties with it."}, "in_the_perfect_crystal": [{"form": "in place of Cu", "r²SCAN": {"site_without_the_guest": {"neighbours": "12 Cu at a mean 2.53 Å", "Voronoi_volume_A3": 11.4}, "guest_to_neighbours_A": {"Cu": [2.59, 2.59, 2.59, 2.59, 2.59, 2.59, 2.59, 2.59, 2.59, 2.59, 2.59, 2.59]}, "guest_Voronoi_volume_A3": 12.3, "largest_move_of_the_host_A": 0.06, "guest_Bader_charge_e": 1.18}}], "at_the_boundary": [{"form": "in place of Cu, on the plane (the roomiest site)", "such_places_per_nm2": 3.79, "r²SCAN": {"site_without_the_guest": {"neighbours": "14 Cu at a mean 2.78 Å", "Voronoi_volume_A3": 14.5}, "guest_to_neighbours_A": {"Cu": [2.66, 2.66, 2.69, 2.69, 2.69, 2.69, 2.85, 2.85, 2.88, 2.89, 2.9, 2.9, 2.91, 2.92]}, "guest_Voronoi_volume_A3": 15.0, "largest_move_of_the_host_A": 0.07, "guest_Bader_charge_e": 1.27, "segregation_energy_eV": -1.09}}, {"form": "in place of Cu, on the plane", "such_places_per_nm2": 3.79, "r²SCAN": {"site_without_the_guest": {"neighbours": "12 Cu at a mean 2.58 Å", "Voronoi_volume_A3": 12.3}, "guest_to_neighbours_A": {"Cu": [2.6, 2.63, 2.63, 2.64, 2.66, 2.66, 2.66, 2.66, 2.67, 2.67, 2.72, 2.74]}, "guest_Voronoi_volume_A3": 13.5, "largest_move_of_the_host_A": 0.23, "guest_Bader_charge_e": 1.18, "segregation_energy_eV": -0.37}}, {"form": "on a site of Cu, whose atom it has pushed into a hole, on the plane", "such_places_per_nm2": 3.79, "r²SCAN": {"site_without_the_guest": {"neighbours": "14 Cu at a mean 2.78 Å", "Voronoi_volume_A3": 14.5}, "guest_off_that_site_A": 0.31, "guest_to_neighbours_A": {"Cu": [2.38, 2.53, 2.53, 2.71, 2.71, 2.84, 2.84, 2.85, 2.85, 2.94, 2.94, 2.95, 2.96]}, "guest_Voronoi_volume_A3": 14.2, "largest_move_of_the_host_but_for_the_pushed_atom_A": 0.28, "guest_Bader_charge_e": 1.25, "segregation_energy_eV": -0.34}}, {"form": "in place of Cu, 2.7 Å from the plane", "such_places_per_nm2": 7.59, "r²SCAN": {"site_without_the_guest": {"neighbours": "12 Cu at a mean 2.55 Å", "Voronoi_volume_A3": 11.6}, "guest_to_neighbours_A": {"Cu": [2.55, 2.55, 2.55, 2.55, 2.59, 2.59, 2.62, 2.62, 2.67, 2.67, 2.68, 2.77]}, "guest_Voronoi_volume_A3": 12.6, "largest_move_of_the_host_A": 0.21, "guest_Bader_charge_e": 1.17, "segregation_energy_eV": -0.28}}, {"form": "in place of Cu, 2.2 Å from the plane", "such_places_per_nm2": 7.59, "r²SCAN": {"site_without_the_guest": {"neighbours": "12 Cu at a mean 2.58 Å", "Voronoi_volume_A3": 11.9}, "guest_to_neighbours_A": {"Cu": [2.47, 2.52, 2.52, 2.6, 2.6, 2.6, 2.63, 2.66, 2.66, 2.68, 2.81, 2.81]}, "guest_Voronoi_volume_A3": 12.8, "largest_move_of_the_host_A": 0.12, "guest_Bader_charge_e": 1.16, "segregation_energy_eV": -0.23}}, {"form": "in place of Cu, 1.9 Å from the plane", "such_places_per_nm2": 7.59, "r²SCAN": {"site_without_the_guest": {"neighbours": "12 Cu at a mean 2.56 Å", "Voronoi_volume_A3": 11.7}, "guest_to_neighbours_A": {"Cu": [2.48, 2.52, 2.52, 2.56, 2.63, 2.63, 2.66, 2.66, 2.67, 2.67, 2.7, 2.8]}, "guest_Voronoi_volume_A3": 12.8, "largest_move_of_the_host_A": 0.17, "guest_Bader_charge_e": 1.17, "segregation_energy_eV": -0.23}}, {"form": "in place of Cu, on the plane (the tightest site)", "such_places_per_nm2": 3.79, "r²SCAN": {"site_without_the_guest": {"neighbours": "10 Cu at a mean 2.42 Å", "Voronoi_volume_A3": 10.8}, "guest_to_neighbours_A": {"Cu": [2.48, 2.48, 2.49, 2.49, 2.49, 2.5, 2.5, 2.5, 2.63, 2.63]}, "guest_Voronoi_volume_A3": 12.2, "largest_move_of_the_host_A": 0.14, "guest_Bader_charge_e": 1.11, "segregation_energy_eV": 0.69}}], "lowest_form": {"segregation_energy_eV": {"r²SCAN": -1.09, "PBEsol": -1.09, "RPBE": -0.79}, "agreement": "The methods agree on the sign. In r²SCAN, PBEsol and RPBE the boundary binds the guest. They span 0.30 eV, or 28% of the largest."}, "cohesion": {"method": "The cell is parted at the weakest cut that was found for the clean boundary (others may be as weak) by 13 Å of vacuum, with a dipole correction, and relaxed. The change in the work of separation is the guest's energy on the faces less that in its lowest form at the boundary (Rice and Wang's measure), so a positive one strengthens it and a negative one embrittles it. This is ideal brittle parting, with no plasticity, and it matters only as far as the guest gathers there. r²SCAN relaxed 4 of the potential's forms on the faces.", "lab_check": "This sort passed its lab check, of the sign of a guest's effect on cohesion in metals. Most of those measurements are loose, and the size of the change is unchecked.", "with_the_guest_in_its_lowest_form_on_or_just_under_either_face": {"form": "in place of Cu, 1.9 Å beneath the outermost plane of a face", "r²SCAN": {"site_without_the_guest": {"neighbours": "12 Cu at a mean 2.51 Å", "Voronoi_volume_A3": 11.2}, "guest_to_neighbours_A": {"Cu": [2.46, 2.54, 2.57, 2.57, 2.59, 2.6, 2.6, 2.62, 2.62, 2.62, 2.62, 2.62]}, "guest_Voronoi_volume_A3": 12.2, "largest_move_of_the_host_A": 0.21, "guest_Bader_charge_e": 1.2, "change_in_work_function_eV": -0.09, "segregation_energy_eV": -0.41}, "change_in_work_of_separation_eV_per_guest": {"r²SCAN": 0.68, "PBEsol": 0.69, "RPBE": 0.41}, "at_this_coverage": {"r²SCAN": {"J_m2": 0.14, "percent_of_the_clean_work": 4.9}}, "agreement": "The methods agree on the sign. In r²SCAN, PBEsol and RPBE it raises the work of separation of the boundary. They span 0.28 eV, or 41% of the largest."}, "with_the_guest_left_where_that_cut_finds_it": {"form": "in place of Cu, 0.6 Å beneath the outermost plane of a face, though open to the vacuum", "r²SCAN": {"site_without_the_guest": {"neighbours": "8 Cu at a mean 2.50 Å"}, "guest_to_neighbours_A": {"Cu": [2.58, 2.58, 2.59, 2.6, 2.6, 2.61, 2.62, 2.62]}, "largest_move_of_the_host_A": 0.2, "guest_Bader_charge_e": 1.03, "change_in_work_function_eV": -0.01, "segregation_energy_eV": 0.56}, "change_in_work_of_separation_eV_per_guest": {"r²SCAN": 1.65, "PBEsol": 1.65, "RPBE": 1.56}, "at_this_coverage": {"r²SCAN": {"J_m2": 0.33, "percent_of_the_clean_work": 12.0}}, "agreement": "The methods agree on the sign. In r²SCAN, PBEsol and RPBE it raises the work of this parting, which isn't the easiest. They span 0.09 eV, or 5% of the largest."}}, "structure": {"about": "The lowest form at the boundary, relaxed in r²SCAN, in Å, from the guest outwards. The boundary is normal to z.", "cell": [[5.363, -7.371, 0.0], [5.363, 7.371, 0.0], [0.0, 0.0, 23.923]], "atoms": "Ta 0.00 0.00 0.00; Cu -1.83 -1.93 0.01; Cu 1.83 -1.93 0.00; Cu 1.84 1.58 -1.16; Cu -1.85 1.58 -1.16; Cu 1.84 1.58 1.17; Cu -1.84 1.58 1.17; Cu 0.00 -2.18 -1.83; Cu 0.00 -2.18 1.84; Cu 1.81 -0.58 -2.17; Cu -1.81 -0.58 -2.17; Cu 1.81 -0.58 2.18; Cu -1.81 -0.58 2.18; Cu 0.00 1.10 -2.69; Cu 0.00 1.10 2.71; Cu -3.57 -0.04 0.02; Cu 3.57 -0.04 0.00; Cu 0.00 3.31 -1.53; Cu 0.00 3.31 1.53; Cu 0.00 -3.69 0.00; Cu -1.78 3.68 0.00; Cu 1.78 3.68 0.00; Cu 0.00 -1.00 -4.02; Cu 0.00 -1.00 4.02; Cu 3.59 -2.22 -1.86; Cu -3.59 -2.22 -1.86; Cu 3.59 -2.22 1.87; Cu -3.59 -2.22 1.87; Cu 3.59 1.12 -2.76; Cu 1.78 -4.03 -1.54; Cu -1.78 -4.03 -1.54; Cu 1.78 -4.03 1.55; Cu -1.78 -4.03 1.55; Cu -3.59 1.12 -2.76; Cu 3.59 1.12 2.77; Cu -3.60 1.12 2.77; Cu 1.79 2.93 -3.21; Cu -1.79 2.93 -3.21; Cu 1.79 2.93 3.22; Cu -1.79 2.93 3.22; Cu 1.78 0.72 -4.43; Cu -1.79 0.72 -4.43; Cu -1.79 0.72 4.44; Cu 1.78 0.72 4.44; Cu 1.79 -2.69 -3.61; Cu -1.79 -2.69 -3.61; Cu -1.79 -2.69 3.62; Cu 1.78 -2.69 3.62; Cu 0.00 2.47 -4.89; Cu 0.00 -4.44 -3.21; Cu 3.58 -1.00 -4.03; Cu -3.58 -1.00 -4.03; Cu 0.00 -4.44 3.22; Cu 3.58 -1.00 4.04; Cu 0.00 2.47 4.90; Cu 0.00 5.49 0.00; Cu -3.58 -1.00 4.04; Cu 0.00 4.67 -3.61; Cu 0.00 4.67 3.63; Cu 0.01 -5.83 -1.15; Cu 0.00 -5.83 1.16; Cu 0.00 0.30 -6.18; Cu -0.01 0.30 6.19; Cu 1.78 -1.42 -5.77; Cu 0.00 -3.15 -5.35; Cu -1.79 -1.42 -5.77; Cu 0.00 -3.15 5.36; Cu 1.78 -1.42 5.78; Cu -1.79 -1.42 5.78; Cu 1.78 4.22 -5.35; Cu -1.79 4.22 -5.35; Cu 1.78 4.22 5.36; Cu -1.79 4.22 5.36; Cu 0.00 6.78 -2.20; Cu 1.78 2.02 -6.60; Cu 0.00 6.78 2.21; Cu -1.79 2.02 -6.60; Cu 1.78 2.03 6.62; Cu 3.57 0.30 -6.18; Cu -1.79 2.03 6.61; Cu -3.58 0.30 -6.18; Cu -1.79 -4.90 -4.90; Cu 3.57 0.30 6.19; Cu 1.78 -4.90 -4.90; Cu 1.78 -4.90 4.91; Cu -3.58 0.30 6.19; Cu -1.79 -4.90 4.91; Cu -0.01 -1.84 -7.52; Cu -0.01 -1.84 7.53; Cu -0.01 3.77 -7.07; Cu 0.00 -6.66 -4.45; Cu 0.00 -6.66 4.46; Cu -0.01 3.77 7.08; Cu 1.78 -3.59 -7.07; Cu -1.80 -3.60 -7.06; Cu 1.78 -0.13 -7.93; Cu -1.79 -0.13 -7.93; Cu 1.78 -3.60 7.08; Cu -1.80 -3.59 7.08; Cu 1.78 -0.13 7.94; Cu -1.80 -0.13 7.94; Cu 0.00 5.94 -5.79; Cu 0.00 5.94 5.80; Cu -0.01 1.57 -8.34; Cu -0.01 -5.34 -6.61; Cu -0.01 1.57 8.35; Cu 0.00 -5.34 6.62; Cu 3.56 -1.84 -7.52; Cu -3.58 -1.84 -7.52; Cu 3.57 -1.84 7.53; Cu -3.58 -1.84 7.53; Cu 3.57 1.57 -8.35; Cu -3.58 1.57 -8.35; Cu 3.57 1.57 8.36; Cu -3.58 1.57 8.36; Cu 1.78 3.31 -8.75; Cu -1.80 3.31 -8.75; Cu 1.78 3.32 8.76; Cu -1.79 3.32 8.76; Cu -0.01 -4.06 -8.75; Cu 1.78 -2.24 -9.22; Cu -0.01 -4.05 8.76; Cu -1.80 -2.24 -9.22; Cu 1.78 -2.24 9.24; Cu -1.80 -2.24 9.24; Cu -0.01 -0.54 -9.76; Cu -0.01 -0.54 9.77; Cu 1.78 1.08 -10.10; Cu -1.80 1.08 -10.10; Cu 1.78 1.08 10.12; Cu -1.80 1.08 10.12; Cu 3.57 -0.54 -9.76; Cu -3.59 -0.54 -9.76; Cu 3.57 -0.54 9.77; Cu -3.59 -0.54 9.77; Cu -0.01 5.13 -9.22; Cu -0.01 5.13 9.23; Cu -0.01 7.25 -7.93; Cu -0.01 7.25 7.94; Cu -0.01 2.92 -10.42; Cu -0.01 2.92 10.44; Cu -0.01 -2.67 -10.80; Cu -0.01 -2.67 10.82; Cu 1.78 -4.45 -10.42; Cu -1.80 -4.45 -10.42; Cu 1.78 -4.45 10.44; Cu -1.80 -4.45 10.44; Cu -0.01 -6.29 -10.10; Cu 1.78 4.70 -10.80; Cu -0.01 -6.29 10.12; Cu -1.80 4.70 -10.80; Cu 1.78 4.70 10.82; Cu -1.80 4.70 10.82; Cu -0.01 0.75 -11.95; Cu 1.78 -1.10 -11.95; Cu -1.80 -1.10 -11.95; Cu 1.78 2.56 -11.95; Cu -1.80 2.56 -11.95; Cu 3.57 0.75 -11.95; Cu -3.59 0.75 -11.95; Cu -0.01 -4.81 -11.95; Cu -0.01 6.28 -11.95"}, "run_times": ["relaxations with the learned potential PET-MAD, which propose the guest's sites, 3 runs (108 to 162 atoms): 130 to 242 s each on 16 vCPUs (AMD EPYC, Intel Xeon).", "r²SCAN relaxation, 6 runs (108 to 162 atoms): 95 to 746 s each on 8 vCPUs (AMD EPYC, Intel Xeon).", "r²SCAN single point, with a search for lower electronic states, in the DFT code, 2 runs (108 atoms): 354 to 634 s each on 16 vCPUs (AMD EPYC).", "PBEsol stresses of the perfect crystal, for its lattice, in the DFT code (1 atoms): 4 s on 16 vCPUs (AMD EPYC).", "PBEsol single point, with a search for lower electronic states, in the DFT code, 2 runs (108 atoms): 319 to 618 s each on 8 vCPUs (AMD EPYC).", "RPBE stresses of the perfect crystal, for its lattice, in the DFT code (1 atoms): 5 s on 16 vCPUs (AMD EPYC).", "RPBE single point, with a search for lower electronic states, in the DFT code, 2 runs (108 atoms): 466 to 627 s each on 8 vCPUs (AMD EPYC).", "r²SCAN relaxation, 7 runs (162 to 163 atoms): 236 to 666 s each on 16 vCPUs (AMD EPYC, Intel Xeon).", "r²SCAN single point, with a search for lower electronic states, in the DFT code, 2 runs (162 atoms): 61 to 83 s each on one H200.", "r²SCAN single point, with a search for lower electronic states, in the DFT code, 10 runs (162 to 163 atoms): 37 to 94 s each on one H100.", "PBEsol single point, with a search for lower electronic states, in the DFT code, 3 runs (162 atoms): 29 to 41 s each on one H100.", "PBEsol single point, with a search for lower electronic states, in the DFT code (162 atoms): 546 s on 16 vCPUs (AMD EPYC).", "RPBE single point, with a search for lower electronic states, in the DFT code, 3 runs (162 atoms): 30 to 62 s each on one H100.", "RPBE single point, with a search for lower electronic states, in the DFT code (162 atoms): 647 s on 16 vCPUs (Intel Xeon).", "r²SCAN relaxation (162 atoms): 13 s on one H200.", "r²SCAN relaxation, 5 runs (162 atoms): 15 to 45 s each on one H100.", "PBEsol single point, with a search for lower electronic states, in the DFT code (162 atoms): 30 s on one H200.", "RPBE single point, with a search for lower electronic states, in the DFT code (162 atoms): 32 s on one H200."]}